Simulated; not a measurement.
{"formula": "Rb2HfH6", "space_group": "Ama2", "property": "effective masses", "method": {"name": "r²SCAN without spin–orbit coupling or phonons, as the bare bands' conductivity masses, averaged over each edge's carriers at 300 K", "program": "The DFT code and BoltzTraP2 26.3.1", "known_error": "In our tests against HSE06 with spin–orbit coupling, r²SCAN's mean masses were 8% off for the electrons of 12 semiconductors and 13% off for the holes of nine, which were mostly too light."}, "notes": ["A carrier's mass is the harmonic mean over directions.", "The distance to the next band is the least at one k-point, among the states within 0.1 eV of the edge.", "Coordinates of k are in the reciprocal axes of the conventional cell.", "The remaining notes are on the crystal's structure and ground state.", "The gap in r²SCAN is typically 20 to 30% too narrow, by our tests."], "structure": {"cell": {"a": 6.415, "b": 11.886, "c": 6.711}, "sites": [["Rb", "8c", 0.0021, 0.1631, 0], ["Hf", "4b", 0.25, 0.4631, 0.0313], ["H", "4a", 0, 0, 0.3247], ["H", "4b", 0.25, 0.3242, 0.1751], ["H", "4b", 0.25, 0.3375, 0.8416], ["H", "4b", 0.25, 0.4881, 0.3175], ["H", "8c", 0.0512, 0.0895, 0.5896]], "relaxed_in": "r²SCAN", "starting_structure": "a guess, made by putting other elements into another crystal's structure, and relaxing or resizing it with learned potentials"}, "values": {"electron_mass_mₑ": 1.2, "electron_masses_by_direction_mₑ": {"along a": 0.84, "along b": 1.0, "along c": 3.0}, "electron_density_of_states_mass_mₑ": 1.3, "effective_density_of_conduction_states_at_300_K_per_cm3": 3.6e+19, "conduction_bottom_at": "zone-boundary point k = (0, 1, 0)", "distance_to_the_next_conduction_band_eV": 0.25, "hole_mass_mₑ": 1.5, "hole_masses_by_direction_mₑ": {"along a": 1.0, "along b": 1.3, "along c": 3.8}, "hole_density_of_states_mass_mₑ": 1.6, "effective_density_of_valence_states_at_300_K_per_cm3": 5e+19, "valence_top_at": "zone-boundary point k = (0, 1, 0)", "distance_to_the_next_valence_band_eV": 0.2}, "ground_state": {"method": "r²SCAN", "program": "dft", "energy_above_hull_meV_per_atom": 0, "magnetic_order": "none"}, "notes_on_the_results": {"notes": ["The remaining notes are on the crystal's structure and ground state.", "The crystal's relaxation began in space group Cc with 18 atoms in the primitive cell, and ended within 0.03 Å of the higher symmetry of space group Ama2."]}, "run_times": {"this_property": ["r²SCAN single point with band energies, 5 runs (18 atoms, 32 k-points): from 18 s (bands at 63 k-points) to 53 s (bands at 320 k-points) on 16 vCPUs (Intel Xeon), summing to 2.6 min.", "BoltzTraP2, band interpolation and Boltzmann transport (18 atoms, 4 bands, 524 irreducible k-points): 5 s on 4 vCPUs (AMD EPYC).", "Together these used 42 vCPU-minutes."]}}